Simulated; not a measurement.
{"formula": "GdTc4Ge2", "space_group": "Cmmm", "property": "plasma frequency and Fermi velocity", "method": {"name": "r²SCAN", "program": "The DFT code and BoltzTraP2 26.3.1", "known_error": "In our tests on 28 metals, its plasma frequencies missed the measured ones by 13% in the median and were mostly too high, most of all in the magnets Fe and FeSn, at 1.7 and 2.6 times the measured."}, "notes": ["BoltzTraP2 interpolated the bands from 392 irreducible k-points. The sums over the Fermi surface are at 300 K, without spin–orbit coupling. The plasma frequency is Drude's, unscreened. All electrons are taken to have one mean free path λ, which isn't calculated. Correlations that make electrons heavier are left out.", "These are the figures of the magnetic order that is given, and can change much with that order.", "The remaining notes are on the crystal's structure and ground state.", "r²SCAN can choose the wrong magnetic order in a metal."], "caution": "The crystal's structure or ground state is in some doubt; see the notes after the results.", "values": {"plasma_frequency_eV": 3.16, "rms_fermi_velocity_1e5_m_per_s": 3.12, "resistivity_times_mean_free_path_1e-16_ohm_m2": 17.3, "lowest_plasma_frequency_eV": 1.67, "highest_plasma_frequency_eV": 3.93, "resistivity_times_mean_free_path_along_best_axis_1e-16_ohm_m2": 11.4, "resistivity_times_mean_free_path_along_worst_axis_1e-16_ohm_m2": 45.4}, "structure": {"cell": {"a": 4.129, "b": 14.201, "c": 4.101}, "sites": [["Gd", "2a", 0, 0, 0], ["Tc", "4i", 0, 0.301, 0], ["Tc", "4j", 0, 0.1958, 0.5], ["Ge", "4j", 0, 0.412, 0.5]], "relaxed_in": "r²SCAN", "starting_structure": "a guess, made by putting other elements into another crystal's structure, and relaxing or resizing it with learned potentials"}, "ground_state": {"method": "r²SCAN", "program": "dft", "energy_above_hull_meV_per_atom": 0, "magnetic_order": "antiferromagnetic", "kind_of_order_is_decided_in_this_method": false}, "notes_on_the_results": {"notes": ["The plasma frequency is 3.93 eV along a, 3.44 along c and 1.67 along b, with a root mean square of 3.16. On their own k-mesh, these sums have 0.68 states per eV and atom at the Fermi level.", "The resistivity times λ is 11.4 × 10⁻¹⁶ Ω m² along a, 15.6 along c and 45.4 along b, with a harmonic mean of 17.3.", "The remaining notes are on the crystal's structure and ground state.", "The magnetic order is undecided, since the lowest states are too close to rank with confidence."]}, "run_times": {"this_property": ["r²SCAN single point with band energies, 5 runs (14 atoms, 384 k-points, spin-polarised): from 87 s (bands at 320 k-points) to 2.4 min (bands at 168 k-points) on 16 vCPUs (Intel Xeon), summing to 9.2 min.", "BoltzTraP2, band interpolation and Boltzmann transport, 3 runs (14 atoms, 20 bands): from 6 s (66 irreducible k-points) to 8 s (392 irreducible k-points) on 4 vCPUs (AMD EPYC), summing to 22 s.", "Together these used 2.5 vCPU-hours."]}}